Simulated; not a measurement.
{"subject": "Segregation of N to the Σ13 (320)[001] symmetric tilt boundary of Cu (fcc)", "series": ["Guests at the Σ13 (320)[001] symmetric tilt boundary of Cu (fcc), in which the guest changes", "N at the grain boundaries of Cu (fcc), in which the boundary changes", "N at the Σ13 (320)[001] symmetric tilt boundary of fcc metals, in which the host changes"], "method": "Plane-wave PAW r²SCAN, at a cutoff of 510 eV, with no spin–orbit coupling, zero-point energy or entropy. The periodic cell has 150 sites and one guest for every 0.69 nm² of the boundary, 8.4 Å from its images. Its size is fixed, and its second boundary, whose atoms are held, is 12.6 Å away. The learned potential PET-MAD proposed forms at the boundary from 58 starts. r²SCAN relaxed 6 of those forms, mostly the likeliest to be lowest. The perfect crystal, in a cell of 108 sites, was searched likewise. The starts had the guest both on sites and in holes, and an atom that it replaces goes to the perfect crystal. A guest beside a vacancy wasn't tried, and a large one may lie lower there. Relaxations ran to 0.015 eV/Å, looser than the program's default, on 6 k-points with a Gaussian smearing of 0.25 eV. Each energy is a single point on 35 k-points, at a smearing of 0.15 eV, with a search for lower electronic states, extrapolated to no smearing. In those the program solves a few k-points and interpolates to the rest, which isn't its default, and the search's trials take a coarser mesh. The other cells' meshes are about as dense. The other methods are such single points on r²SCAN's lowest structures, scaled to their own volume of Cu: PBEsol (480 eV, lengths × 0.9964) and RPBE (480 eV, lengths × 1.0269). Neighbours are an element's atoms up to 1.25 times as far as its nearest. A segregation energy is a form's energy less that of the guest's lowest form in the perfect crystal, so a negative one means that the boundary binds it. Whether the guest would dissolve or precipitate isn't tested.", "known_errors": "In our tests on 14 cases in metals, twice the area moved the lowest segregation energy by 0.04 eV on average (6% of the mean size, and at most 0.20 eV), and the change in the work of separation by 0.05 eV on average (5% of the mean size, and at most 0.39 eV). Harder searches on other potentials found a form over 0.05 eV lower, in the bulk or at the boundary, in none of 40 random cases, and on the faces in 1 of 40.", "lab_check": "This sort missed its lab check, of segregation energies in metals. Differences between guests' enthalpies in one metal were off by 0.43 eV, or 139% of their measured size. The median of three of our higher-energy boundaries stood for a polycrystal. Ours is the lowest site's energy at 0 K, while a measurement is made hot, and averages over many sites.", "clean_boundary": {"method": "r²SCAN", "crystal": "fcc", "sigma": 13, "disorientation_deg": 22.62, "energy_J_m2": 0.842, "excess_volume_A": 0.23, "work_of_separation_J_m2": 3.01, "roomiest_hole_radius_A": 1.97, "roomiest_hole_radius_in_the_bulk_A": 1.79, "repeat_in_coincidence_cells": 1, "found_by": "A search of 3,648 trials on interatomic potentials, ranked by the learned PET-MAD, varied the grains' slide, the boundary's number of atoms and its repeat, at the crystal's composition. r²SCAN relaxed the lowest candidates, and this is the lowest of those that ended soundly, or the simplest that ties with it. Another form lies within 3% of its energy."}, "in_the_perfect_crystal": [{"form": "interstitial", "r²SCAN": {"nearest_site_of_the_clean_cell_A": 1.79, "guest_to_neighbours_A": {"Cu": [1.91, 1.91, 1.91, 1.91, 1.91, 1.91]}, "guest_Voronoi_volume_A3": 7.0, "largest_move_of_the_host_A": 0.13, "guest_Bader_charge_e": -1.26}}, {"form": "off its site, with one Cu site left empty 1.6 Å away", "r²SCAN": {"site_without_the_guest": {"neighbours": "12 Cu at a mean 2.53 Å", "Voronoi_volume_A3": 11.4}, "guest_off_that_site_A": 1.63, "guest_to_neighbours_A": {"Cu": [1.88, 1.89, 1.89, 1.89, 1.98]}, "guest_Voronoi_volume_A3": 9.6, "largest_move_of_the_host_A": 0.1, "guest_Bader_charge_e": -1.16, "above_the_lowest_eV": 0.8}}], "at_the_boundary": [{"form": "interstitial, on the plane", "such_places_per_nm2": 4.34, "r²SCAN": {"nearest_site_of_the_clean_cell_A": 1.79, "guest_to_neighbours_A": {"Cu": [1.95, 1.95, 2.0, 2.0, 2.0, 2.0]}, "guest_Voronoi_volume_A3": 8.2, "largest_move_of_the_host_A": 0.18, "guest_Bader_charge_e": -1.22, "segregation_energy_eV": -0.78}}, {"form": "interstitial, on the plane", "such_places_per_nm2": 8.68, "r²SCAN": {"nearest_site_of_the_clean_cell_A": 1.81, "guest_to_neighbours_A": {"Cu": [1.94, 1.95, 1.95, 1.96, 1.96]}, "guest_Voronoi_volume_A3": 8.6, "largest_move_of_the_host_A": 0.13, "guest_Bader_charge_e": -1.16, "segregation_energy_eV": -0.55}}, {"form": "interstitial, 1.4 Å from the plane", "such_places_per_nm2": 8.68, "r²SCAN": {"nearest_site_of_the_clean_cell_A": 1.59, "guest_to_neighbours_A": {"Cu": [1.89, 1.91, 1.92, 1.92, 1.92]}, "guest_Voronoi_volume_A3": 8.0, "largest_move_of_the_host_A": 0.31, "guest_Bader_charge_e": -1.21, "segregation_energy_eV": -0.49}}, {"form": "interstitial, on the plane", "such_places_per_nm2": 4.34, "r²SCAN": {"nearest_site_of_the_clean_cell_A": 1.86, "guest_to_neighbours_A": {"Cu": [2.03, 2.03, 2.03, 2.15, 2.15, 2.17, 2.17]}, "guest_Voronoi_volume_A3": 8.5, "largest_move_of_the_host_A": 0.18, "guest_Bader_charge_e": -1.17, "segregation_energy_eV": -0.43}}, {"form": "in place of Cu, 1.3 Å from the plane (the tightest site)", "such_places_per_nm2": 8.68, "r²SCAN": {"site_without_the_guest": {"neighbours": "10 Cu at a mean 2.46 Å", "Voronoi_volume_A3": 11.3}, "guest_off_that_site_A": 0.61, "guest_to_neighbours_A": {"Cu": [1.98, 2.01, 2.03, 2.06, 2.09, 2.13]}, "guest_Voronoi_volume_A3": 8.6, "largest_move_of_the_host_A": 0.6, "guest_Bader_charge_e": -1.17, "segregation_energy_eV": -0.32}}, {"form": "interstitial, 1.2 Å from the plane", "such_places_per_nm2": 8.68, "r²SCAN": {"nearest_site_of_the_clean_cell_A": 1.76, "guest_to_neighbours_A": {"Cu": [1.92, 1.92, 1.93, 1.93, 1.95, 2.06]}, "guest_Voronoi_volume_A3": 7.5, "largest_move_of_the_host_A": 0.16, "guest_Bader_charge_e": -1.24, "segregation_energy_eV": -0.31}}], "lowest_form": {"segregation_energy_eV": {"r²SCAN": -0.78, "PBEsol": -0.79, "RPBE": -0.6}, "agreement": "The methods agree on the sign. In r²SCAN, PBEsol and RPBE the boundary binds the guest. They span 0.19 eV, or 24% of the largest."}, "cohesion": {"method": "The cell is parted at the weakest cut that was found for the clean boundary (others may be as weak) by 13 Å of vacuum, with a dipole correction, and relaxed. The change in the work of separation is the guest's energy on the faces less that in its lowest form at the boundary (Rice and Wang's measure), so a positive one strengthens it and a negative one embrittles it. This is ideal brittle parting, with no plasticity, and it matters only as far as the guest gathers there. r²SCAN relaxed 3 of the potential's forms on the faces.", "lab_check": "This sort passed its lab check, of the sign of a guest's effect on cohesion in metals. Most of those measurements are loose, and the size of the change is unchecked.", "with_the_guest_in_its_lowest_form_on_or_just_under_either_face": {"form": "added, 0.3 Å beyond the outermost plane of a face", "r²SCAN": {"guest_to_neighbours_A": {"Cu": [1.85, 1.85, 1.88, 1.97]}, "largest_move_of_the_host_A": 0.1, "guest_Bader_charge_e": -1.11, "change_in_work_function_eV": 0.3, "segregation_energy_eV": -1.21}, "change_in_work_of_separation_eV_per_guest": {"r²SCAN": -0.43, "PBEsol": -0.47, "RPBE": -0.5}, "at_this_coverage": {"r²SCAN": {"J_m2": -0.1, "percent_of_the_clean_work": -3.3}}, "agreement": "The methods agree on the sign. In r²SCAN, PBEsol and RPBE it lowers the work of separation of the boundary. They span 0.07 eV, or 14% of the largest."}, "with_the_guest_left_where_that_cut_finds_it": {"form": "added, 0.3 Å beneath the outermost plane of a face", "r²SCAN": {"guest_to_neighbours_A": {"Cu": [1.89, 1.91, 1.91, 1.95]}, "largest_move_of_the_host_A": 0.09, "guest_Bader_charge_e": -1.13, "change_in_work_function_eV": 0.06, "segregation_energy_eV": -1.05}, "change_in_work_of_separation_eV_per_guest": {"r²SCAN": -0.26, "PBEsol": -0.3, "RPBE": -0.29}, "at_this_coverage": {"r²SCAN": {"J_m2": -0.06, "percent_of_the_clean_work": -2.0}}, "agreement": "The methods agree on the sign. In r²SCAN, PBEsol and RPBE it lowers the work of this parting, which isn't the easiest. They span 0.04 eV, or 13% of the largest."}}, "structure": {"about": "The lowest form at the boundary, relaxed in r²SCAN, in Å, from the guest outwards. The boundary is normal to z.", "cell": [[5.363, 6.446, 0.0], [-5.363, 6.446, 0.0], [0.0, 0.0, 25.242]], "atoms": "N 0.00 0.00 0.00; Cu 1.95 -0.06 0.00; Cu -1.95 -0.06 0.00; Cu 0.00 1.51 -1.31; Cu 0.00 1.50 1.31; Cu 0.00 -0.98 -1.75; Cu 0.00 -0.97 1.75; Cu -1.80 2.67 0.00; Cu 1.80 2.67 0.00; Cu 1.81 -2.48 -1.14; Cu -1.81 -2.48 1.15; Cu 1.81 -2.48 1.15; Cu -1.81 -2.48 -1.14; Cu 1.81 0.48 -2.76; Cu -1.81 0.48 2.76; Cu -1.81 0.48 -2.76; Cu 1.81 0.48 2.76; Cu 0.00 -3.78 0.00; Cu -3.60 1.47 -1.28; Cu 3.60 1.47 -1.28; Cu -3.60 1.47 1.28; Cu 3.60 1.47 1.28; Cu 3.60 -0.96 -1.77; Cu -3.60 -0.96 -1.77; Cu -3.60 -0.96 1.77; Cu 3.60 -0.95 1.77; Cu 0.00 3.99 1.14; Cu 0.00 3.99 -1.14; Cu -1.78 2.97 -2.47; Cu 1.78 2.97 -2.47; Cu -1.78 2.97 2.47; Cu 0.00 -3.47 -2.46; Cu 0.00 -3.47 2.46; Cu 1.78 2.97 2.47; Cu 0.00 1.97 -3.83; Cu 0.00 1.97 3.83; Cu 0.00 -0.48 -4.29; Cu 0.00 -0.48 4.29; Cu -1.79 -1.95 -3.45; Cu 1.79 -1.95 -3.45; Cu -1.79 -1.95 3.45; Cu 1.79 -1.95 3.45; Cu -3.58 1.97 -3.83; Cu 3.58 1.97 -3.83; Cu -3.58 1.97 3.83; Cu 3.58 1.97 3.83; Cu 3.58 -0.49 -4.30; Cu -3.58 -0.49 -4.31; Cu -3.58 -0.49 4.31; Cu 3.58 -0.49 4.31; Cu 1.79 0.99 -5.28; Cu -1.79 0.99 -5.28; Cu -1.79 0.99 5.28; Cu 1.79 0.99 5.28; Cu 0.00 4.49 3.45; Cu 0.00 4.49 -3.45; Cu 0.00 -2.96 -4.90; Cu 0.00 -2.96 4.90; Cu -1.79 3.48 -4.90; Cu 1.79 3.48 -4.90; Cu -1.79 3.48 4.90; Cu 1.79 3.48 4.90; Cu 1.79 -1.47 -5.87; Cu -1.79 -1.47 -5.87; Cu 1.79 -1.47 5.87; Cu -1.79 -1.47 5.87; Cu 0.00 6.40 0.00; Cu 0.00 -5.97 -2.75; Cu 0.00 -5.97 2.75; Cu 0.00 0.00 6.77; Cu 0.00 0.00 -6.77; Cu 0.00 2.49 -6.32; Cu 0.00 2.49 6.32; Cu 0.00 -5.45 -5.28; Cu 0.00 -5.45 5.28; Cu 3.58 0.00 -6.77; Cu -3.58 0.00 -6.77; Cu -3.58 0.00 6.77; Cu 3.58 0.00 6.77; Cu -1.79 -3.95 -6.32; Cu 1.79 -3.95 -6.32; Cu 1.79 -3.95 6.32; Cu -1.79 -3.95 6.32; Cu 0.00 4.98 5.87; Cu 0.00 4.98 -5.87; Cu 0.00 -2.45 -7.37; Cu 0.00 -2.45 7.37; Cu -1.79 1.50 -7.74; Cu 1.79 1.50 7.74; Cu 1.79 1.50 -7.74; Cu -1.79 1.50 7.74; Cu -1.79 3.99 -7.37; Cu 1.79 3.99 -7.37; Cu -1.79 4.00 7.37; Cu 1.79 3.99 7.37; Cu 1.79 -0.98 -8.34; Cu 1.79 -0.98 8.34; Cu -1.79 -0.98 8.35; Cu -1.79 -0.98 -8.35; Cu 0.00 -4.95 -7.75; Cu 0.00 -4.95 7.75; Cu 0.00 0.49 9.18; Cu 0.00 0.49 -9.18; Cu 0.00 3.01 -8.81; Cu 0.00 3.01 8.81; Cu 1.79 -3.43 -8.81; Cu -1.79 -3.43 8.81; Cu -1.79 -3.43 -8.81; Cu 1.79 -3.43 8.81; Cu -3.57 0.49 -9.19; Cu -3.57 0.49 9.19; Cu 3.58 0.49 9.19; Cu 3.57 0.48 -9.19; Cu 0.00 5.46 -8.35; Cu 0.00 5.46 8.35; Cu 0.00 -1.93 9.91; Cu 0.00 -1.94 -9.91; Cu 1.79 2.01 10.17; Cu -1.79 2.01 -10.17; Cu 1.79 2.01 -10.17; Cu -1.79 2.01 10.17; Cu 3.58 -1.94 -9.91; Cu 3.58 -1.94 9.91; Cu -3.58 -1.94 -9.91; Cu -3.58 -1.94 9.91; Cu 1.79 -0.51 10.88; Cu -1.79 -0.51 10.88; Cu 1.79 -0.51 -10.89; Cu -1.79 -0.51 -10.89; Cu 0.00 -4.43 -10.17; Cu 0.00 -4.43 10.17; Cu 0.00 0.99 11.49; Cu 0.00 0.99 -11.49; Cu -1.79 -2.93 11.35; Cu 1.79 -2.93 11.35; Cu -1.79 -2.93 -11.35; Cu 1.79 -2.93 -11.35; Cu 0.00 3.51 11.35; Cu 0.00 3.51 -11.35; Cu -3.58 0.99 11.49; Cu 3.58 0.99 11.49; Cu -3.58 0.99 -11.49; Cu 3.58 0.99 -11.49; Cu 0.00 5.94 10.88; Cu 0.00 5.94 -10.89; Cu 0.00 -1.44 -12.62; Cu 1.79 2.33 -12.62; Cu -1.79 2.33 -12.62; Cu -3.58 -1.44 -12.62; Cu 3.58 -1.44 -12.62; Cu 0.00 -4.11 -12.62"}, "run_times": ["relaxations with the learned potential PET-MAD, which propose the guest's sites, 4 runs (108 to 150 atoms): 183 to 300 s each on 16 vCPUs (AMD EPYC, Intel Xeon).", "r²SCAN relaxation, 3 runs (108 to 109 atoms): 95 to 154 s each on 8 vCPUs (AMD EPYC).", "r²SCAN single point, with a search for lower electronic states, in the DFT code, 2 runs (108 to 150 atoms): 36 to 70 s each on one H200.", "r²SCAN single point, with a search for lower electronic states, in the DFT code, 9 runs (108 to 151 atoms): 411 to 3,483 s each on 16 vCPUs (AMD EPYC, Intel Xeon).", "PBEsol stresses of the perfect crystal, for its lattice, in the DFT code (1 atoms): 4 s on 16 vCPUs (AMD EPYC).", "PBEsol single point, with a search for lower electronic states, in the DFT code, 2 runs (108 to 109 atoms): 22 to 26 s each on one H200.", "RPBE stresses of the perfect crystal, for its lattice, in the DFT code (1 atoms): 5 s on 16 vCPUs (AMD EPYC).", "RPBE single point, with a search for lower electronic states, in the DFT code (109 atoms): 30 s on one H200.", "RPBE single point, with a search for lower electronic states, in the DFT code, 4 runs (108 to 151 atoms): 30 to 49 s each on one H100.", "r²SCAN relaxation, 9 runs (150 to 151 atoms): 164 to 581 s each on 16 vCPUs (AMD EPYC, Intel Xeon).", "PBEsol single point, with a search for lower electronic states, in the DFT code, 3 runs (151 atoms): 27 to 36 s each on one H100.", "PBEsol single point, with a search for lower electronic states, in the DFT code, 2 runs (150 atoms): 772 to 1,183 s each on 16 vCPUs (Intel Xeon).", "RPBE single point, with a search for lower electronic states, in the DFT code, 2 runs (150 atoms): 1,368 to 1,715 s each on 16 vCPUs (Intel Xeon).", "r²SCAN relaxation (150 atoms): 16 s on one H200.", "r²SCAN relaxation, 4 runs (150 to 151 atoms): 17 to 26 s each on one H100.", "r²SCAN single point, with a search for lower electronic states, in the DFT code, 2 runs (151 atoms): 77 to 90 s each on one H100."]}